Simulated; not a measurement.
{"property": "cleavage with guests", "host": "Cu", "host_structure": "fcc", "plane": "(1 1 1)", "guest": "Ni on Cu sites", "coverage": "4.52 per nm², which is 1 in 4 of the plane's own cells", "series": ["The cleavage of fcc Cu on (1 1 1), with guests on Cu sites, 1 in 4 cells", "The cleavage of fcc Cu on (1 1 1), with Ni on Cu sites"], "definition": "The guests lie in an ordered sheet at the cut. The work of separation is the energy to part the crystal at a cut, per unit area, and so is the sum of the two new faces' energies. The rigid one moves the two sides apart with no atom relaxed, and the traction is its slope with the opening. The relaxed work's change for each guest is the guest's energy on the new face less that in the crystal, which is the segregation energy in Rice and Wang's theory of embrittlement. A negative one weakens the crystal. The number of guests is fixed, as in a fast fracture, and every cell is neutral. The relaxed work takes them from their lowest form in the crystal to their lowest on a face, and the rigid one parts the crystal as it has relaxed around them. The rigid values are those of one cut. The cut one layer further along, or one that leaves the guests on the other half, can be weaker. Other defects of the same atoms in the crystal, such as an interstitial guest beside a vacancy, weren't searched, and may be lower. The z axis is the plane's normal, so a slab's upper face is (1 1 1).", "method": "r²SCAN in VASP 6.6.1 (a patched build), on 28 sites that are 14.4 Å thick, in a cell of 5.05 × 5.05 Å at 60°, with about 12.5 Å of vacuum once they're apart. The learned potential PET-MAD ranked the plane's cuts, of which r²SCAN's lowest was taken, and searched the clean faces for a reconstruction in this cell. It then relaxed the guest from the faces' outermost Cu sites, and from each sort of Cu site in the crystal, in 22 relaxations. r²SCAN relaxed the lowest forms, and every value and structure here is DFT's. In the crystal the plane's lattice and the cell's lean were held, and its height relaxed on the coarser mesh, so the traction at no opening isn't quite zero. Moments were tried with the guest in the crystal and on a face. Proposed forms in which a layer peels off, or a whole dense plane of a clean face slides onto other sites, were left out, since in a metastable crystal they begin another phase. The slab's middle, with 4 of its atoms, was held as in the crystal. The rest was relaxed on 36 k-points, and the energy is on 108 k-points, with Methfessel–Paxton smearing of 0.3 eV and, where its faces differ, a dipole correction. A relaxation had that only if the slab has a gap and its two vacuum levels differ by over 1 eV. The closed cell has the same points in the plane, and its cut was opened by lengthening its third vector, with fewer points along that as it opens, which can move the curve's tail by up to 3% of the work. All values are from plane waves to 600 eV and the PAW datasets Cu_GW and Ni_sv_GW. Stresses were corrected for the basis's Pulay stress. The clean cells were run without spin. PBEsol, RPBE and r²SCAN+rVV10 repeated the key energies, and the traction at r²SCAN's peak, as single points on its structures, strained to their own lattices, but for r²SCAN+rVV10, which is on r²SCAN's. The other functionals had the starting moments of r²SCAN's magnetic states, and tried no others. Bader's charges are from critic2. Neighbours are listed out to 3.08 Å, or to 1.22 times the nearest one's distance if that is more, and gaps are those on the k-mesh. There is no spin–orbit coupling, zero-point motion or temperature.", "known_errors": "On the cases calculated so far, the main method missed its check against published measurements, most of them taken from abstracts or at second hand: against solutes' measured enthalpies of segregation to elements' surfaces, the sign was right in 63 of 69. The size was off by 85% (0.33 eV) at the median of 30, and typically 1.7 times the measured one, and the order was right in 87% of the pairs whose measurements differ by over 30%. In a few tests, a finer k-mesh, a thicker slab or single points in a second code, our DFT code, moved a guest's change in the relaxed work by about 0.01 eV, or under 1% of its cell's work. A harder search of 9 random cases moved none by over 0.01 eV. Those forms are included, but a face, or a guest on a site, may have a lower one too. The changes in the rigid work and the traction depend far more on the guest's form, and on how it lies to the cut: with N in AlN, two equally low forms give the first as 0.0 and −1.0 eV. ", "change_in_the_relaxed_work_eV_per_guest": {"r2SCAN": 0.26, "PBEsol": 0.26, "RPBE": 0.24, "r2SCAN+rVV10": 0.27}, "agreement_on_that_change": "The methods agree on the sign. They span 0.03 eV, or 12% of their mean size.", "change_in_the_relaxed_work_percent": {"r2SCAN": 5.9, "PBEsol": 5.8, "RPBE": 7.3, "r2SCAN+rVV10": 5.2}, "change_in_the_rigid_work_eV_per_guest": {"r2SCAN": 0.27, "PBEsol": 0.27, "RPBE": 0.26, "r2SCAN+rVV10": 0.29}, "change_in_the_peak_traction_percent": {"r2SCAN": 7.5, "PBEsol": 8.1, "RPBE": 9.0, "r2SCAN+rVV10": 7.5}, "agreement_on_the_traction's_change": "The methods agree on the sign. They span 1.5 percentage points, or 19% of their mean size.", "relaxed_work_of_separation_J_per_m2": {"with_guests": {"r2SCAN": 3.33, "PBEsol": 3.48, "RPBE": 2.39, "r2SCAN+rVV10": 3.92}, "clean": {"r2SCAN": 3.14, "PBEsol": 3.29, "RPBE": 2.22, "r2SCAN+rVV10": 3.72}}, "peak_traction_GPa": {"with_guests": {"r2SCAN": 23.9, "PBEsol": 25.6, "RPBE": 18.9, "r2SCAN+rVV10": 25.8}, "clean": {"r2SCAN": 22.2, "PBEsol": 23.7, "RPBE": 17.3, "r2SCAN+rVV10": 24.0}}, "cut": {"bonds_broken_in_the_cell": "12 Cu–Cu of 2.53 Å", "outermost_atoms": "4 Cu on both faces", "gap_between_its_atomic_planes_ang": 2.06}, "perfect_crystal_r2SCAN": {"space_group": "Fm-3m (225)", "conventional_cell_to_which_the_indices_refer": {"a_ang": 3.573}, "atoms": [{"element": "Cu", "neighbours_ang": "12 Cu at 2.527", "bader_charge_e": 0.0}]}, "guest_in_the_crystal_r2SCAN": {"distance_from_the_cut's_middle_ang": 1.02, "neighbours_ang": "6 Cu at 2.510, 6 Cu at 2.527", "bader_charge_e": -0.08, "expansion_along_the_normal_ang": -0.04, "starts_on_the_coarser_mesh": [{"start": "one of the search's", "ended": "as the one given"}], "structure": {"cell_ang": [[5.053, 0.0, 0.0], [2.527, 4.376, 0.0], [-2.527, -1.459, 14.4]], "atoms_ang": ["Cu 1.263 0.729 1.026", "Cu 2.527 1.459 3.082", "Cu 3.790 2.188 5.141", "Cu 5.053 2.918 7.202", "Cu 6.317 3.647 9.265", "Cu 7.584 4.379 11.326", "Cu 2.531 2.915 1.017", "Cu 3.790 3.647 3.082", "Cu 5.053 4.376 5.141", "Cu 6.317 5.106 7.202", "Cu 7.580 5.835 9.261", "Cu 8.844 6.560 11.326", "Cu 10.107 7.294 13.372", "Cu 3.790 0.734 1.017", "Cu 5.054 1.459 3.082", "Cu 6.317 2.188 5.141", "Cu 7.580 2.918 7.202", "Cu 8.844 3.647 9.261", "Cu 10.103 4.379 11.326", "Cu 11.370 5.106 13.372", "Cu 5.049 2.915 1.017", "Cu 6.317 3.647 3.078", "Cu 7.580 4.376 5.141", "Cu 8.844 5.106 7.202", "Cu 10.107 5.835 9.261", "Cu 11.370 6.565 11.317", "Cu 12.634 7.294 13.372", "Ni 8.844 5.106 13.372"]}}, "guest_on_a_face_r2SCAN": {"face": "upper", "height_over_the_host's_outermost_atom_ang": -0.08, "neighbours_ang": "3 Cu at 2.447, 6 Cu at 2.528", "bader_charge_e": -0.1, "work_function_eV": {"upper_face": 4.88, "lower_face": 4.85}, "starts_on_the_coarser_mesh": [{"start": "one of the search's", "ended": "as the one given"}], "structure": {"cell_ang": [[5.053, 0.0, 0.0], [2.527, 4.376, 0.0], [0.0, 0.0, 24.9]], "atoms_ang": ["Cu 1.264 0.729 6.289", "Cu 2.527 1.458 8.332", "Cu 3.791 2.188 10.382", "Cu 5.054 2.917 12.439", "Cu 6.317 3.647 14.501", "Cu 7.583 4.377 16.555", "Cu 2.528 2.917 6.288", "Cu 3.791 3.647 8.332", "Cu 5.054 4.376 10.383", "Cu 6.317 5.105 12.439", "Cu 7.579 5.836 14.496", "Cu 8.844 6.562 16.555", "Cu 10.106 7.294 18.597", "Cu 3.791 0.729 6.288", "Cu 5.054 1.458 8.332", "Cu 6.317 2.188 10.383", "Cu 7.581 2.917 12.439", "Cu 8.844 3.645 14.496", "Cu 10.106 4.377 16.555", "Cu 11.371 5.104 18.597", "Cu 5.054 2.917 6.288", "Cu 6.317 3.647 8.333", "Cu 7.581 4.376 10.383", "Cu 8.844 5.105 12.439", "Cu 10.109 5.836 14.496", "Cu 11.371 6.564 16.559", "Cu 12.635 7.294 18.597", "Ni 8.844 5.105 18.521"]}}, "clean_slab_r2SCAN": {"work_function_eV": 4.85, "largest_move_from_the_crystal's_sites_ang": 0.03}, "rigid_opening_with_guests_r2SCAN": {"columns": ["opening_ang", "energy_J_per_m2", "traction_GPa"], "rows": ["0 | 0.0 | 0.43", "0.25 | 0.307 | 20.4", "0.45 | 0.764 | 23.9", "0.65 | 1.239 | 22.8", "0.9 | 1.762 | 18.9", "1.4 | 2.496 | 11.1", "2.2 | 3.057 | 4.24", "apart | 3.347 | –"]}, "rigid_opening_clean_r2SCAN": {"columns": ["opening_ang", "energy_J_per_m2", "traction_GPa"], "rows": ["0 | 0.0 | -0.19", "0.25 | 0.274 | 18.7", "0.45 | 0.694 | 22.2", "0.65 | 1.133 | 21.2", "0.9 | 1.622 | 17.8", "1.4 | 2.318 | 10.5", "2.2 | 2.866 | 4.09", "apart | 3.148 | –"]}, "run_times": ["r²SCAN relaxation of the crystal, in VASP (1 atoms): 227 s on 16 vCPUs (AMD EPYC).", "a search of cuts and their faces on the learned potential PET-MAD (7 atoms): 66 s on 16 vCPUs (Intel Xeon).", "r²SCAN relaxation of a slab, in VASP (7 atoms): 104 s on 16 vCPUs (AMD EPYC).", "r²SCAN relaxation of a slab, from a shake, in VASP (7 atoms): 236 s on 16 vCPUs (AMD EPYC).", "a search of faces in a wider cell on the learned potential PET-MAD (28 atoms): 185 s on 16 vCPUs (AMD EPYC).", "r²SCAN relaxation of a slab, in VASP, 2 runs (28 atoms): 208 to 522 s each on 32 vCPUs (AMD EPYC).", "r²SCAN relaxation of a slab, from a shake, in VASP (28 atoms): 1,334 s on 32 vCPUs (AMD EPYC).", "a search of a guest's sites on the learned potential PET-MAD (28 atoms): 114 s on 16 vCPUs (AMD EPYC).", "r²SCAN single point of the closed cell, in VASP, 3 runs (28 atoms): 262 to 1,807 s each on 32 vCPUs (AMD EPYC, Intel Xeon).", "r²SCAN single point of a slab, in VASP, 4 runs (28 atoms): 342 to 1,570 s each on 32 vCPUs (AMD EPYC, Intel Xeon).", "r²SCAN single point of a partly opened cut, in VASP, 12 runs (28 atoms): 322 to 1,463 s each on 32 vCPUs (AMD EPYC, Intel Xeon).", "PBEsol relaxation of the crystal, in VASP (1 atoms): 38 s on 16 vCPUs (AMD EPYC).", "PBEsol single point of the closed cell, in VASP, 2 runs (28 atoms): 480 to 1,164 s each on 32 vCPUs (AMD EPYC).", "PBEsol single point of a slab, in VASP, 4 runs (28 atoms): 281 to 451 s each on 32 vCPUs (AMD EPYC).", "PBEsol single point of a partly opened cut, in VASP, 2 runs (28 atoms): 206 to 702 s each on 32 vCPUs (AMD EPYC, Intel Xeon).", "RPBE relaxation of the crystal, in VASP (1 atoms): 43 s on 16 vCPUs (AMD EPYC).", "RPBE single point of the closed cell, in VASP, 2 runs (28 atoms): 441 to 1,472 s each on 32 vCPUs (AMD EPYC).", "RPBE single point of a slab, in VASP, 4 runs (28 atoms): 289 to 724 s each on 32 vCPUs (AMD EPYC).", "RPBE single point of a partly opened cut, in VASP, 2 runs (28 atoms): 268 to 716 s each on 32 vCPUs (AMD EPYC, Intel Xeon).", "r²SCAN+rVV10 single point of the closed cell, in VASP, 2 runs (28 atoms): 982 to 1,365 s each on 32 vCPUs (AMD EPYC, Intel Xeon).", "r²SCAN+rVV10 single point of a slab, in VASP, 4 runs (28 atoms): 476 to 947 s each on 32 vCPUs (AMD EPYC, Intel Xeon).", "r²SCAN+rVV10 single point of a partly opened cut, in VASP, 2 runs (28 atoms): 475 to 1,171 s each on 32 vCPUs (AMD EPYC).", "r²SCAN trial of moments, in VASP, 2 runs (28 atoms): 902 to 1,973 s each on 32 vCPUs (AMD EPYC).", "r²SCAN relaxation of the crystal with its guest, in VASP (28 atoms): 453 s on 32 vCPUs (Intel Xeon)."]}